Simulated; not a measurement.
{"formula": "Ca6AlN5", "space_group": "P6_3/mcm", "property": "Seebeck coefficient against doping and temperature", "of": {"carriers": "electrons"}, "method": {"name": "Boltzmann equation at a constant relaxation time, on r²SCAN's bands with spin–orbit coupling", "program": "The DFT code and BoltzTraP2 26.3.1", "known_error": "In our tests on 18 doped crystals with gaps under 1 eV in r²SCAN, it missed 76 measured coefficients by 24 μV/K in the median, and nine in ten by under 100. Our checks add no k-points between the lines that a note describes, so a value can occasionally be off by several times what they show, above all where many bands cross near an edge, as in a supercell."}, "notes": ["Each mass is that of one parabolic band with as many electrons and the same conductivity or Seebeck coefficient. Those are of the electrons alone, and count the undoped crystal's own among them.", "The values without an axis are for grains of all orientations side by side.", "While one sign of carrier conducts, the coefficient depends on how the relaxation time changes with energy, and not on its length. The second set of values has scattering in proportion to the density of states, which in doped crystals missed measurements by more, nearly always falling short, and sometimes had the wrong sign.", "The highest power factor is sought among the dopings of 10¹⁷ to 10²¹ per cm³ that give the coefficient the carriers' own sign, and leave the Fermi level within 0.5 eV of the gap.", "Doping only moves the Fermi level in the static crystal's bands, which is crude at 10²¹ per cm³. Phonon drag and polarons are left out, and whether the crystal can be so doped or so heated isn't calculated."], "caution": "Some of these results are doubtful; see the notes after them.", "values": {"net_doping_per_cm3": [1e+18, 1e+19, 1e+20, 1e+21], "seebeck_coefficient_microvolt_per_K": {"300 K": [-372, -184, -58, null], "600 K": [-465, -271, -107, null], "900 K": [-479, -325, -149, null]}, "seebeck_coefficient_with_scattering_by_density_of_states_microvolt_per_K": {"300 K": [-324, -141, -31, null], "600 K": [-411, -218, -64, null], "900 K": [-440, -267, -95, null]}, "seebeck_coefficient_by_axis_microvolt_per_K": {"a": {"300 K": [-371, -184, -55, null], "600 K": [-463, -269, -104, null], "900 K": [-466, -321, -144, null]}, "c": {"300 K": [-372, -185, -61, null], "600 K": [-468, -274, -111, null], "900 K": [-498, -330, -155, null]}}, "conductivity_over_relaxation_time_1e18_per_ohm_m_s": {"300 K": [0.07, 0.69, 6.1, null], "600 K": [0.065, 0.65, 5.9, null], "900 K": [0.08, 0.61, 5.6, null]}, "conductivity_over_relaxation_time_by_axis_1e18_per_ohm_m_s": {"a": {"300 K": [0.062, 0.61, 5.3, null], "600 K": [0.058, 0.57, 5.1, null], "900 K": [0.07, 0.53, 4.8, null]}, "c": {"300 K": [0.086, 0.85, 7.7, null], "600 K": [0.081, 0.8, 7.5, null], "900 K": [0.1, 0.77, 7.3, null]}}, "undoped_seebeck_coefficient_microvolt_per_K": {"600 K": -654, "900 K": -477}, "undoped_seebeck_coefficient_with_scattering_by_density_of_states_microvolt_per_K": {"600 K": -772, "900 K": -502}, "undoped_seebeck_coefficient_by_axis_microvolt_per_K": {"a": {"600 K": -577, "900 K": -435}, "c": {"600 K": -774, "900 K": -540}}, "undoped_conductivity_over_relaxation_time_1e18_per_ohm_m_s": {"600 K": 0.001, "900 K": 0.04}, "undoped_conductivity_over_relaxation_time_by_axis_1e18_per_ohm_m_s": {"a": {"600 K": 0.00093, "900 K": 0.036}, "c": {"600 K": 0.0012, "900 K": 0.049}}, "undoped_carriers_of_each_sign_per_cm3": {"600 K": 1.4e+16, "900 K": 6.2e+17}, "fermi_level_above_the_conduction_band_bottom_eV": {"300 K": [-0.05, 0.03, 0.18, null], "600 K": [-0.15, -0.02, 0.17, null], "900 K": [-0.26, -0.09, 0.14, null]}, "conductivity_mass_in_electron_masses": {"300 K": [0.4, 0.41, 0.46, null], "600 K": [0.43, 0.44, 0.48, null], "900 K": [0.46, 0.46, 0.5, null]}, "seebeck_mass_in_electron_masses": {"300 K": [0.39, 0.39, 0.42, null], "600 K": [0.4, 0.4, 0.42, null], "900 K": [0.41, 0.42, 0.43, null]}, "highest_power_factor_over_relaxation_time_1e10_W_per_m_K2_s": {"300 K": 2.5, "600 K": 7.0, "900 K": 12}, "doping_at_that_power_factor_per_cm3": {"300 K": 2e+19, "600 K": 6e+19, "900 K": 1e+20}, "seebeck_coefficient_at_that_power_factor_microvolt_per_K": {"300 K": -132, "600 K": -135, "900 K": -136}, "gap_of_these_bands_eV": 0.93}, "structure": {"cell": {"a": 6.282, "c": 12.116}, "sites": [["Ca", "12k", 0.4132, 0, 0.1232], ["Al", "2a", 0, 0, 0.25], ["N", "4d", "1/3", "2/3", 0], ["N", "6g", 0.7118, 0, 0.25]], "relaxed_in": "r²SCAN", "starting_structure": "a guess, made by putting other elements into another crystal's structure, and relaxing or resizing it with learned potentials"}, "ground_state": {"method": "r²SCAN", "program": "dft", "energy_above_hull_meV_per_atom": 8, "magnetic_order": "none"}, "notes_on_the_results": {"notes": ["The undoped crystal's own electrons and holes change the coefficient by 10 μV/K or more up to 10¹⁸ per cm³ at 900 K, and the second set's often at heavier doping and lower temperature too. Those values hang on the gap, and on giving electrons and holes the same relaxation time. r²SCAN usually makes a gap too narrow.", "The bands have a gap of 0.93 eV, against a gap of 0.93 eV without spin–orbit coupling.", "The sums count the calculated bands' states within 1.2 eV of the band edges, with BoltzTraP2's limit on the Fermi function's argument (fd._FD_XMAX) set to 60. For the second set, our script finds the mean squared velocity at each energy in bins of 0.005 meV, on up to eight randomly shifted k-meshes.", "BoltzTraP2 interpolated the bands from 112 k-points that symmetry leaves distinct, and misses further points near the edges by about 3 meV. The crystal's lattice planes lie up to 12.1 Å apart, so each k-point near a band edge was put on a line of 12 across the zone, at right angles to those planes. As a check, the sums were repeated with lines of half as many, and with a Fourier series that is smoother from one line to the next, each time with other random shifts. That changes the given tables of Seebeck coefficients and conductivities by 4% or less, with a coefficient's size taken as at least 86 μV/K and at most 500.", "The undoped values hang on the gap, and the coefficient above all on the assumption that electrons and holes have the same relaxation time. At 600 K they hold only for a perfect crystal, since a real one's defects can outnumber so few carriers. At 300 K so few carriers cross the gap that they aren't given.", "A null Seebeck coefficient at one doping is where the Fermi level would lie over 0.5 eV beyond the gap, which wasn't calculated.", "The remaining notes are on the crystal's structure and ground state.", "At its size, the gap in r²SCAN is typically 20 to 40% too narrow, by our tests, and can be under half the real one."]}, "run_times": {"this_property": ["r²SCAN+SOC single point with band energies, 3 runs (24 atoms, 75 k-points): from 21 s (bands at 13 k-points) to 54 s (bands at 59 k-points) on 16 vCPUs (AMD EPYC), summing to 97 s.", "r²SCAN+SOC single point with band energies (24 atoms, 75 k-points, bands at 72 k-points): 53 s on 16 vCPUs (Intel Xeon).", "BoltzTraP2, band interpolation and Boltzmann transport, 3 runs (24 atoms, 24 bands): from 16 s to 20 s (both of those: 112 irreducible k-points) on 4 vCPUs (Intel Xeon), summing to 55 s.", "Together these used 44 vCPU-minutes."]}}